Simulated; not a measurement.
{"material": "One layer of GaSe-type AlSe on one polar layer of CuInP₂Se₆, in both of its polarities", "series": ["One layer of a semiconductor on one of CuInP₂Se₆: the semiconductor, and with it the polar layer's strain changes", "One layer of GaSe-type AlSe on one polar layer: the polar layer, and with it that layer's strain changes"], "method": "Plane-wave PAW DFT in VASP, with static nuclei and a dipole correction, for a free-standing stack. It's relaxed in r²SCAN+rVV10 at 600 eV and 6×6 k-points, and again in each of rev-vdW-DF2 and optB86b-vdW, on that method's own lattice. The cell has √3×√3 of the semiconductor, on its own lattice, over 1×1 of the polar layer, which is strained to fit it. Their lattices are 30° apart. HSE06-D3(BJ) gives single points on the r²SCAN+rVV10 structures, at 450 eV and 3×3 k-points. Levels are generalised Kohn–Sham ones, on the mesh and the lines of symmetry, or for HSE06 on its mesh and at the main method's edges and valleys. Spin–orbit coupling is left out unless it's named, and starts with spin were tried in r²SCAN+rVV10. Each layer's type of structure is assumed, and it may never have been made in that form. In each polarity, every registry in which the layers share a threefold axis was roughly relaxed in rev-vdW-DF2, with the semiconductor as it is and turned by 60°, and all methods take the lowest. No lower symmetry was tried. The FFT grids are set by hand, so that compared runs share them, and VASP warns wherever one is under its accurate size.", "definitions": "The binding energy is against the layers alone on the same lattice, per area of one interface, and a spacing is between the facing planes of atoms. The potential's step is the electrostatic potential in the vacuum above less that below, and so is positive where the dipole points up. An electron's vacuum level is that much higher below than above. The polarisation is the dipole per area, which is ε₀ times the step. The moved electrons are those that cross the middle of a gap as the layers are put together. A layer's edge is its highest filled or lowest empty state that lies mostly on its atoms, and is null if under 70% of that state does, if it may be a nearly free state, if the filled and empty bands cross, or if none was among the calculated bands.", "known_errors": ["These junctions weren't checked against measurements. The polar layer's strain moves its band edges, and a real junction would have a moiré in its place.", "These methods' gaps, HSE06's included, are usually under a free layer's quasiparticle gap, so they can close the gap, and move charge across it, where a real junction wouldn't."], "doubts": ["HSE06-D3(BJ)'s energy between the polarities is probably too large. In the first four junctions with Cu it was about twice r²SCAN+rVV10's, and nearly all from D3's pairwise term."], "layers_from_the_bottom": [{"layer": "CuInP₂Se₆", "structure": "of CuInP₂S₆'s type", "r²SCAN+rVV10": {"own_lattice_constant_A": 6.416, "strain_percent": 1.0, "size_of_its_own_step_V": 0.373}}, {"layer": "GaSe-type AlSe", "structure": "of GaSe's type", "r²SCAN+rVV10": {"own_lattice_constant_A": 3.741, "strain_percent": 0.0, "size_of_its_own_step_V": 0.0}}], "polarities": {"its dipole towards the semiconductor, which lies on its side with the Cu": {"binding_energy_meV_per_A2": {"r²SCAN+rVV10": 15.63}, "spacing_A": {"r²SCAN+rVV10": 3.33, "rev-vdW-DF2": 3.23, "optB86b-vdW": 3.23}, "potential's_step_V": {"r²SCAN+rVV10": 0.376, "rev-vdW-DF2": 0.318, "optB86b-vdW": 0.317, "HSE06-D3(BJ)": 0.367}, "electrons_moved_up_to_the_semiconductor_1e12_per_cm2": {"r²SCAN+rVV10": [0.14]}, "gap_eV": {"r²SCAN+rVV10": 1.388, "rev-vdW-DF2": 0.946, "rev-vdW-DF2 with spin–orbit coupling": 0.896, "optB86b-vdW": 0.968, "HSE06": 2.023}, "valence_and_conduction_edges_against_the_vacuum_above_eV": {"r²SCAN+rVV10": [-5.7, -4.312], "rev-vdW-DF2": [-5.656, -4.709], "rev-vdW-DF2 with spin–orbit coupling": [-5.598, -4.702], "optB86b-vdW": [-5.607, -4.639], "HSE06": [-6.144, -4.121]}, "their_places_in_the_common_cell's_folded_zone": {"r²SCAN+rVV10": ["Γ, with 100% and 0% on the layers from the bottom", "Γ, with 96% and 4% on the layers from the bottom"], "rev-vdW-DF2 with spin–orbit coupling": ["Γ, with 100% and 0% on the layers from the bottom", "Γ, with 94% and 6% on the layers from the bottom"], "HSE06": ["K, with 99% and 1% on the layers from the bottom", "Γ, with 97% and 3% on the layers from the bottom"]}, "alignment": {"r²SCAN+rVV10": "straddling, with the valence edge on the polar layer and the conduction edge on the polar layer", "rev-vdW-DF2": "straddling, with the valence edge on the polar layer and the conduction edge on the polar layer", "rev-vdW-DF2 with spin–orbit coupling": "straddling, with the valence edge on the polar layer and the conduction edge on the polar layer", "optB86b-vdW": "straddling, with the valence edge on the polar layer and the conduction edge on the polar layer", "HSE06": "straddling, with the valence edge on the polar layer and the conduction edge on the polar layer"}, "semiconductor's_valence_and_conduction_edges_over_the_polar_layer's_eV": {"r²SCAN+rVV10": [null, 0.472], "rev-vdW-DF2": [null, null], "rev-vdW-DF2 with spin–orbit coupling": [null, null], "optB86b-vdW": [null, null], "HSE06": [-0.107, 0.398]}, "semiconductor's_edges_against_the_vacuum_below_the_polar_layer_eV": {"r²SCAN+rVV10": [null, -4.217], "rev-vdW-DF2": [null, null], "rev-vdW-DF2 with spin–orbit coupling": [null, null], "optB86b-vdW": [null, null], "HSE06": [-6.618, -4.09]}}, "its dipole away from the semiconductor, which lies on its side without the Cu": {"binding_energy_meV_per_A2": {"r²SCAN+rVV10": 14.78}, "spacing_A": {"r²SCAN+rVV10": 3.35, "rev-vdW-DF2": 3.24, "optB86b-vdW": 3.25}, "potential's_step_V": {"r²SCAN+rVV10": -0.329, "rev-vdW-DF2": -0.254, "optB86b-vdW": -0.257, "HSE06-D3(BJ)": -0.343}, "electrons_moved_up_to_the_semiconductor_1e12_per_cm2": {"r²SCAN+rVV10": [-0.88]}, "gap_eV": {"r²SCAN+rVV10": 1.298, "rev-vdW-DF2": 0.875, "rev-vdW-DF2 with spin–orbit coupling": 0.827, "optB86b-vdW": 0.9, "HSE06": 1.778}, "valence_and_conduction_edges_against_the_vacuum_above_eV": {"r²SCAN+rVV10": [-5.982, -4.683], "rev-vdW-DF2": [-5.904, -5.029], "rev-vdW-DF2 with spin–orbit coupling": [-5.846, -5.019], "optB86b-vdW": [-5.857, -4.957], "HSE06": [-6.27, -4.492]}, "their_places_in_the_common_cell's_folded_zone": {"r²SCAN+rVV10": ["0.57 of the way from Γ to M, with 14% and 86% on the layers from the bottom", "Γ, with 98% and 2% on the layers from the bottom"], "rev-vdW-DF2 with spin–orbit coupling": ["Γ, with 100% and 0% on the layers from the bottom", "Γ, with 97% and 3% on the layers from the bottom"], "HSE06": ["0.57 of the way from Γ to M, with 11% and 89% on the layers from the bottom", "Γ, with 98% and 2% on the layers from the bottom"]}, "alignment": {"r²SCAN+rVV10": "staggered, with the valence edge on the semiconductor and the conduction edge on the polar layer", "rev-vdW-DF2": "straddling, with the valence edge on the polar layer and the conduction edge on the polar layer", "rev-vdW-DF2 with spin–orbit coupling": "straddling, with the valence edge on the polar layer and the conduction edge on the polar layer", "optB86b-vdW": "straddling, with the valence edge on the polar layer and the conduction edge on the polar layer", "HSE06": "staggered, with the valence edge on the semiconductor and the conduction edge on the polar layer"}, "semiconductor's_valence_and_conduction_edges_over_the_polar_layer's_eV": {"r²SCAN+rVV10": [0.034, 0.91], "rev-vdW-DF2": [-0.029, 1.05], "rev-vdW-DF2 with spin–orbit coupling": [-0.075, 1.024], "optB86b-vdW": [-0.047, 1.011], "HSE06": [0.209, 0.883]}, "semiconductor's_edges_against_the_vacuum_below_the_polar_layer_eV": {"r²SCAN+rVV10": [-5.653, -3.444], "rev-vdW-DF2": [-5.68, -3.726], "rev-vdW-DF2 with spin–orbit coupling": [-5.669, -3.744], "optB86b-vdW": [-5.647, -3.689], "HSE06": [-5.927, -3.266]}}}, "changes_as_the_dipole_turns_towards_the_semiconductor": {"energy_meV_per_A2": {"r²SCAN+rVV10": -0.84, "rev-vdW-DF2": -0.78, "optB86b-vdW": -0.81, "HSE06-D3(BJ)": -2.23}, "methods_agree_on_the_lower_polarity": "yes", "potential's_step_V": {"r²SCAN+rVV10": 0.705, "rev-vdW-DF2": 0.571, "optB86b-vdW": 0.575, "HSE06-D3(BJ)": 0.71}, "mean_electrostatic_potential_at_the_semiconductor's_atoms_over_the_polar_layer's_V": {"r²SCAN+rVV10": 0.337, "rev-vdW-DF2": 0.26, "rev-vdW-DF2 with spin–orbit coupling": 0.258, "optB86b-vdW": 0.262, "HSE06": 0.339}, "semiconductor's_valence_edge_over_the_polar_layer's_eV": {"HSE06": -0.316}, "semiconductor's_conduction_edge_over_the_polar_layer's_eV": {"r²SCAN+rVV10": -0.438, "HSE06": -0.486, "methods_agree_on_the_sign": "yes"}}, "r²SCAN+rVV10_structure_with_the_dipole_towards_the_semiconductor": {"cell_A": [[5.6118, -3.24, 0.0], [5.6118, 3.24, 0.0], [0.0, 0.0, 26.0]], "fractional_positions": {"Cu": "0.0000 0.0000 0.3936", "In": "0.3333 0.3333 0.3317", "P": "0.6667 0.6667 0.3837; 0.6667 0.6667 0.2971", "Se": "0.6397 0.0077 0.4091; 0.3326 0.9810 0.2750; 0.3526 0.6397 0.4091; 0.6864 0.3326 0.2750; 0.0077 0.3526 0.4091; 0.9810 0.6864 0.2750; 0.3321 0.0001 0.5370; 0.3338 0.9999 0.7243; 0.6678 0.3321 0.5370; 0.6662 0.3338 0.7243; 0.0001 0.6678 0.5370; 0.9999 0.6662 0.7243", "Al": "0.0000 0.0000 0.5816; 0.0000 0.0000 0.6805; 0.3333 0.3333 0.5810; 0.3333 0.3333 0.6801; 0.6667 0.6667 0.5809; 0.6667 0.6667 0.6801"}}, "run_times": ["r²SCAN+rVV10 relaxation in VASP, 2 runs (4 atoms): 123 to 162 s each on 8 vCPUs (AMD EPYC, Intel Xeon).", "r²SCAN+rVV10 relaxation in VASP, 3 runs (10 atoms): 832 to 1,671 s each on 16 vCPUs (AMD EPYC).", "rev-vdW-DF2 relaxation in VASP (4 atoms): 98 s on 8 vCPUs (AMD EPYC).", "rev-vdW-DF2 relaxation in VASP, 2 runs (10 atoms): 431 to 756 s each on 16 vCPUs (AMD EPYC).", "rev-vdW-DF2 relaxation in VASP, 14 runs (22 atoms): 260 to 1,048 s each on 32 vCPUs (AMD EPYC, Intel Xeon).", "r²SCAN+rVV10 relaxation in VASP, 2 runs (22 atoms): 944 to 1,075 s each on 32 vCPUs (AMD EPYC).", "r²SCAN+rVV10 single point and bands in VASP, 2 runs (22 atoms): 1,487 to 1,730 s each on 32 vCPUs (AMD EPYC).", "r²SCAN+rVV10 single points in VASP (12 atoms): 487 s on 16 vCPUs (AMD EPYC).", "rev-vdW-DF2 single point and bands in VASP, 2 runs (22 atoms): 407 to 1,119 s each on 32 vCPUs (AMD EPYC).", "rev-vdW-DF2 single point and bands with spin–orbit coupling in VASP, 2 runs (22 atoms): 4,571 to 5,340 s each on 32 vCPUs (AMD EPYC).", "rev-vdW-DF2 single points in VASP (12 atoms): 830 s on 8 vCPUs (Intel Xeon).", "optB86b-vdW relaxation in VASP (4 atoms): 89 s on 8 vCPUs (Intel Xeon).", "optB86b-vdW relaxation in VASP, 2 runs (10 atoms): 668 to 804 s each on 16 vCPUs (AMD EPYC).", "optB86b-vdW relaxation in VASP, 2 runs (22 atoms): 486 to 845 s each on 32 vCPUs (AMD EPYC).", "optB86b-vdW single point and bands in VASP, 2 runs (22 atoms): 423 to 542 s each on 32 vCPUs (AMD EPYC, Intel Xeon).", "optB86b-vdW single points in VASP (12 atoms): 575 s on 8 vCPUs (AMD EPYC).", "r²SCAN+rVV10 single points with spin in VASP, 2 runs (22 atoms): 744 to 783 s each on 32 vCPUs (AMD EPYC).", "r²SCAN+rVV10 single points of the layers, together and alone, in VASP, 2 runs (22 atoms): 780 to 915 s each on 32 vCPUs (AMD EPYC).", "HSE06-D3(BJ) single point in VASP, 2 runs (22 atoms): 666 to 707 s each on 32 vCPUs (AMD EPYC, Intel Xeon)."]}